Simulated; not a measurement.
{"material": "I4/mmm BaO₂(110) on P4₂/mnm TiO₂(110)", "family": "junctions of semiconductors and insulators", "design": {"substrate": "TiO2", "film": "BaO2", "fit": 1}, "method": "One abrupt interface between two stoichiometric slabs in vacuum, at 0 K, with the film strained to the substrate. Indices are on the axes of each space group's standard setting. Each crystal was relaxed beforehand in r²SCAN+rVV10 in VASP. The learned potential PET-MAD ranked its faces and endings, and with D3 chose the arrangement, and but for magnetic metals and some other magnets set the film's thinning and inner displacements and each slab's far face, which DFT holds as they are. r²SCAN+rVV10 in our DFT code (PAW, 480 eV, dipole correction) relaxed up to 6 Å on each side of the interface, and the same atoms of each slab alone, for up to three pairs of endings. The values are those of the pair with the highest work of separation less the cost of its two cuts, which is the potential's less what the bare slabs gain in DFT. Band edges are those of the unstrained bulk crystals in HSE06, plus any spin–orbit shift from r²SCAN in VASP, lined up by the atoms' potentials in each slab's middle, and followed to the interface along any field there.", "check_against_measurements": {"summary": "The valence offsets were compared with published measurements on 103 pairs, whatever face was measured, and the conduction offsets on 40, many of them derived from measured gaps. They were 0.91 and 0.93 eV off (root mean square). Half of the valence offsets were within 0.38 eV, but 19 missed by over 1 eV, and the worst by 3.9 eV. Sorted afterwards, those with a face that is said to be made neutral by a partly filled plane, or with a warning of a field, did no better than predicting no change, and those with a gap of over 6 eV were about 1.2 eV off. The work and the dipole are unchecked. About a fifth of the library was added after this comparison: most of its magnets, ordered alloys and semimetals, every crystal of over 24 atoms, and those with Pr, Nd or a noble gas.", "properties": {"valence offset": {"bar": "missed, with a mean error in a change of 0.92 eV, against a bar of 0.35 and 1.76 for predicting no change", "least_change_taken_as_resolved": "0.95 eV"}, "conduction offset": {"bar": "missed, with a mean error in a change of 0.70 eV, against a bar of 0.35 and 1.42 for predicting no change", "least_change_taken_as_resolved": "0.95 eV"}}}, "known_limit": "Our DFT code often warns that a k-mesh, which is shifted off Γ, lacks the crystal's symmetry. For 107 bulk crystals with that warning, the HSE06 gaps were within 0.1 eV of VASP's. Its effect on the slabs is untested.", "warnings": ["Nothing tests how far the two crystals would react in time, or whether this interface could be grown. Other faces, endings or oxygen contents can give very different values."], "caution": "Some of these results are doubtful; see the notes after them.", "substrate": {"formula": "TiO2", "space_group": "P4_2/mnm", "lattice_lengths_A": [4.587, 4.587, 2.957], "face": "(110)", "cells_in_the_ending": 1, "outer_planes_before_relaxing": "O, Ti₂O₂ at 1.3 Å, O at 2.5 Å", "on_the_relaxed_bare_face": "each element's outermost atom lies at a depth of 0.0 Å for O and 1.1 Å for Ti", "hse06_gap_eV": 3.37, "r2scan_rvv10_gap_without_spin_orbit_coupling_eV": 2.21, "spin_orbit_coupling_included": false, "bare_ionisation_energy_eV": 8.06, "bare_electron_affinity_eV": 4.69}, "film": {"formula": "BaO2", "space_group": "I4/mmm", "lattice_lengths_A": [3.79, 3.79, 6.813], "face": "(110)", "cells_in_the_ending": 1, "outer_planes_before_relaxing": "BaO₂, BaO₂ at 2.7 Å", "on_the_relaxed_bare_face": "each element's outermost atom lies at a depth of 0.0 Å for Ba and 0.0 Å for O", "note": "The lattice lengths are the unstrained crystal's, and the bare levels the strained film's.", "hse06_gap_eV": 3.86, "r2scan_rvv10_gap_without_spin_orbit_coupling_eV": 2.68, "spin_orbit_coupling_included": true, "bare_ionisation_energy_eV": 4.53, "bare_electron_affinity_eV": 0.67}, "fit": "3 cells of BaO₂(110) on 3 of TiO₂(110), with [001] along [1-11], in 57.6 Å² and 171 atoms; the film is strained by +4.8% and +0.3% in the plane and −0.8% along its normal", "values": {"valence_offset_eV": 1.74, "conduction_offset_eV": 2.23, "work_of_separation_J_per_m2": 0.51, "shortest_distance_across_A": 2.75, "interface_dipole_eV": -1.79, "alignment": "staggered (type II), with the lower conduction edge in TiO₂ and the higher valence edge in BaO₂"}, "standard_errors": {}, "definitions": {"valence_offset_eV": "The film's valence edge less the substrate's.", "conduction_offset_eV": "The film's conduction edge less the substrate's.", "work_of_separation_J_per_m2": "The energy to part the interface into two relaxed slabs, with the film still strained.", "shortest_distance_across_A": "The shortest distance between an atom of the substrate and one of the film.", "interface_dipole_eV": "How far joining raises the film's levels against the substrate's, from where a common vacuum level puts them."}, "search": ["the learned potential PET-MAD, with D3's dispersion, relaxed 32 placings, and has a work of separation of 0.78 J/m² for this one", "TiO₂ ends, before relaxing and in one cell of its face, in O, Ti₂O₂ at 1.3 Å, O at 2.5 Å", "BaO₂ ends, before relaxing and in one cell of its face, in BaO₂, BaO₂ at 2.7 Å"], "other_endings": [], "bonding": "shortest distance across 2.75 Å (Ba–O, the film's atom first); contacts within 1.17 times their covalent radii and 0.7 Å of both atoms' shortest: Ba–O 6.9 per nm² at 2.75–3.21 Å, Ba–Ti 1.7 per nm² at 3.85 Å", "structure": {"cell_A": [[2.957, 6.488, 0.0], [-5.915, 6.488, 0.0], [0.0, 0.0, 50.4]], "symbols": "O Ti Ti O O O O Ti Ti O O O O Ti Ti O O O O Ti Ti O O O O Ti Ti O O O O Ti Ti O O O O Ti Ti O O O O Ti Ti O O O O Ti Ti O O O O Ti Ti O O O O Ti Ti O O O O Ti Ti O O O O Ti Ti O O O O Ti Ti O O O O Ti Ti O O O O Ti Ti O O O O Ti Ti O O O O Ti Ti O O O Ba O O Ba O O Ba O O Ba O O Ba O O Ba O O Ba O O Ba O O Ba O O Ba O O Ba O O Ba O O Ba O O Ba O O Ba O O Ba O O Ba O O Ba O O Ba O O Ba O O Ba O O", "substrate_atoms": 108, "positions_from_the_learned_potential_A": [[-2.95, 6.48, 6.66], [-2.95, 9.73, 8.11], [-1.46, 6.49, 7.72], [-1.47, 8.51, 7.78], [-1.47, 10.95, 7.79], [-2.96, 6.49, 9.19], [-2.96, 9.73, 9.91], [-2.95, 6.49, 11.05], [-1.48, 9.73, 11.27], [-4.44, 5.19, 11.16], [-1.48, 7.79, 11.16], [-2.96, 9.73, 12.44], [-2.96, 6.49, 13.15], [-2.96, 9.73, 14.42], [-1.48, 6.49, 14.42], [-1.48, 8.46, 14.42], [-1.48, 11.0, 14.42], [-2.96, 6.49, 15.69], [-2.96, 9.73, 16.39], [-2.96, 6.49, 17.66], [-1.48, 9.73, 17.66], [-4.44, 5.22, 17.66], [-1.48, 7.76, 17.66], [-2.96, 9.73, 18.93], [-2.96, 6.49, 19.63], [-2.96, 9.81, 20.97], [-1.48, 6.59, 20.81], [-1.48, 8.44, 20.91], [-1.48, 11.03, 20.92], [-2.96, 6.5, 22.19], [-2.97, 9.72, 22.87], [-2.95, 6.48, 23.98], [-1.47, 9.75, 24.24], [-4.45, 5.26, 24.29], [-1.48, 7.7, 24.34], [-2.93, 9.71, 25.39], [-5.9, 6.48, 6.66], [0.0, 3.24, 8.11], [-4.42, 6.49, 7.72], [-4.43, 8.51, 7.78], [1.48, 4.46, 7.79], [0.0, 0.0, 9.19], [0.0, 3.24, 9.91], [-5.9, 6.49, 11.05], [1.48, 3.24, 11.27], [1.48, 5.19, 11.16], [-4.44, 7.79, 11.16], [0.0, 3.24, 12.44], [0.0, 0.0, 13.15], [0.0, 3.24, 14.42], [-4.44, 6.49, 14.42], [-4.44, 8.46, 14.42], [1.48, 4.51, 14.42], [0.0, 0.0, 15.69], [0.0, 3.24, 16.39], [0.0, 0.0, 17.66], [1.48, 3.24, 17.66], [1.48, 5.22, 17.66], [-4.44, 7.76, 17.66], [0.0, 3.24, 18.93], [0.0, 0.0, 19.63], [0.0, 3.3, 20.98], [-4.43, 6.58, 20.78], [-4.44, 8.44, 20.91], [1.48, 4.55, 20.92], [0.0, 0.0, 22.15], [0.01, 3.23, 22.87], [-2.96, 12.97, 23.92], [1.47, 3.24, 24.34], [1.49, 5.27, 24.33], [-4.46, 7.69, 24.35], [-0.03, 3.25, 25.39], [0.01, 6.48, 6.66], [-2.95, 3.24, 8.11], [1.5, 6.49, 7.72], [-1.47, 2.03, 7.78], [-1.47, 4.46, 7.79], [0.0, 6.49, 9.19], [0.0, 9.73, 9.91], [0.01, 6.49, 11.05], [-1.48, 3.24, 11.27], [-1.48, 5.19, 11.16], [1.48, 7.79, 11.16], [-2.96, 3.24, 12.44], [0.0, 6.49, 13.15], [0.0, 9.73, 14.42], [1.48, 6.49, 14.42], [-1.48, 1.97, 14.42], [-1.48, 4.51, 14.42], [0.0, 6.49, 15.69], [0.0, 9.73, 16.39], [0.0, 6.49, 17.66], [-1.48, 3.24, 17.66], [-1.48, 5.22, 17.66], [1.48, 7.76, 17.66], [0.0, 9.73, 18.93], [0.0, 6.49, 19.63], [-2.95, 3.32, 20.92], [1.47, 6.57, 20.78], [-1.48, 1.96, 20.91], [-1.48, 4.54, 20.92], [-0.0, 6.49, 22.19], [-0.0, 9.72, 22.86], [-0.0, 6.48, 23.98], [-1.51, 3.2, 24.24], [-1.48, 5.26, 24.32], [1.49, 7.69, 24.3], [-0.0, 9.73, 25.38], [-2.95, 12.97, 43.74], [-4.74, 9.05, 43.72], [1.78, 3.92, 43.72], [-4.43, 9.72, 41.13], [-3.25, 12.29, 41.16], [0.31, 0.68, 41.17], [-1.96, 8.65, 38.46], [-4.69, 9.03, 38.46], [1.76, 3.94, 38.47], [-4.42, 9.73, 35.81], [-3.21, 12.27, 35.81], [0.28, 0.7, 35.81], [-1.96, 8.65, 33.15], [-4.69, 9.03, 33.15], [1.76, 3.94, 33.15], [-4.42, 9.73, 30.47], [-3.26, 12.3, 30.47], [-5.61, 7.16, 30.47], [-1.92, 8.72, 27.71], [-4.66, 9.03, 27.99], [1.68, 3.94, 27.99], [-0.98, 4.32, 43.74], [0.19, 6.88, 43.72], [0.8, 8.24, 43.72], [0.5, 7.56, 41.13], [-1.28, 3.64, 41.16], [-0.68, 5.01, 41.17], [-5.9, 6.49, 38.46], [0.24, 6.87, 38.46], [0.77, 8.27, 38.47], [0.51, 7.57, 35.81], [-1.24, 3.62, 35.81], [-0.71, 5.02, 35.81], [-5.9, 6.49, 33.15], [0.24, 6.87, 33.15], [0.77, 8.27, 33.15], [0.47, 7.53, 30.45], [-1.29, 3.65, 30.48], [-0.7, 5.01, 30.5], [-2.96, 12.96, 27.79], [0.2, 6.91, 27.76], [0.86, 8.21, 27.96], [-1.97, 8.64, 43.74], [-3.76, 4.72, 43.72], [-3.14, 6.08, 43.72], [-3.44, 5.4, 41.13], [-2.27, 7.96, 41.16], [-1.66, 9.33, 41.17], [-0.97, 4.32, 38.46], [-3.71, 4.7, 38.46], [-3.17, 6.1, 38.47], [-3.43, 5.41, 35.81], [-2.23, 7.95, 35.81], [-1.69, 9.35, 35.81], [-0.97, 4.32, 33.15], [-3.71, 4.7, 33.15], [-3.17, 6.1, 33.15], [-3.41, 5.44, 30.44], [-2.25, 7.95, 30.5], [-1.66, 9.32, 30.47], [-1.04, 4.23, 27.72], [-3.83, 4.75, 27.97], [-3.17, 6.05, 27.75]], "relaxed_positions_A": [[-2.95, 6.48, 6.66], [-2.95, 9.73, 8.11], [-1.46, 6.49, 7.72], [-1.47, 8.51, 7.78], [-1.47, 10.95, 7.79], [-2.96, 6.49, 9.19], [-2.96, 9.73, 9.91], [-2.95, 6.49, 11.05], [-1.48, 9.73, 11.27], [-4.44, 5.19, 11.16], [-1.48, 7.79, 11.16], [-2.96, 9.73, 12.44], [-2.96, 6.49, 13.15], [-2.96, 9.73, 14.42], [-1.48, 6.49, 14.42], [-1.48, 8.46, 14.42], [-1.48, 11.0, 14.42], [-2.96, 6.49, 15.69], [-2.96, 9.73, 16.39], [-2.96, 6.49, 17.66], [-1.48, 9.73, 17.66], [-4.44, 5.22, 17.66], [-1.48, 7.76, 17.66], [-2.96, 9.73, 18.93], [-2.96, 6.49, 19.63], [-2.96, 9.74, 21.0], [-1.48, 6.5, 20.86], [-1.48, 8.44, 20.92], [-1.48, 11.03, 20.91], [-2.96, 6.49, 22.22], [-2.97, 9.74, 22.88], [-2.95, 6.49, 24.03], [-1.46, 9.76, 24.26], [-4.45, 5.27, 24.31], [-1.48, 7.71, 24.35], [-2.92, 9.71, 25.4], [-5.9, 6.48, 6.66], [0.0, 3.24, 8.11], [-4.42, 6.49, 7.72], [-4.43, 8.51, 7.78], [1.48, 4.46, 7.79], [0.0, 0.0, 9.19], [0.0, 3.24, 9.91], [-5.9, 6.49, 11.05], [1.48, 3.24, 11.27], [1.48, 5.19, 11.16], [-4.44, 7.79, 11.16], [0.0, 3.24, 12.44], [0.0, 0.0, 13.15], [0.0, 3.24, 14.42], [-4.44, 6.49, 14.42], [-4.44, 8.46, 14.42], [1.48, 4.51, 14.42], [0.0, 0.0, 15.69], [0.0, 3.24, 16.39], [0.0, 0.0, 17.66], [1.48, 3.24, 17.66], [1.48, 5.22, 17.66], [-4.44, 7.76, 17.66], [0.0, 3.24, 18.93], [0.0, 0.0, 19.63], [0.0, 3.25, 21.0], [-4.43, 6.5, 20.82], [-4.43, 8.44, 20.91], [1.48, 4.54, 20.91], [0.0, 0.0, 22.17], [0.01, 3.24, 22.88], [-2.96, 12.98, 23.95], [1.48, 3.24, 24.36], [1.5, 5.27, 24.36], [-4.45, 7.7, 24.36], [-0.03, 3.26, 25.4], [0.01, 6.48, 6.66], [-2.95, 3.24, 8.11], [1.5, 6.49, 7.72], [-1.47, 2.03, 7.78], [-1.47, 4.46, 7.79], [0.0, 6.49, 9.19], [0.0, 9.73, 9.91], [0.01, 6.49, 11.05], [-1.48, 3.24, 11.27], [-1.48, 5.19, 11.16], [1.48, 7.79, 11.16], [-2.96, 3.24, 12.44], [0.0, 6.49, 13.15], [0.0, 9.73, 14.42], [1.48, 6.49, 14.42], [-1.48, 1.97, 14.42], [-1.48, 4.51, 14.42], [0.0, 6.49, 15.69], [0.0, 9.73, 16.39], [0.0, 6.49, 17.66], [-1.48, 3.24, 17.66], [-1.48, 5.22, 17.66], [1.48, 7.76, 17.66], [0.0, 9.73, 18.93], [0.0, 6.49, 19.63], [-2.96, 3.26, 20.95], [1.47, 6.5, 20.82], [-1.48, 1.95, 20.91], [-1.48, 4.54, 20.92], [0.0, 6.49, 22.22], [-0.0, 9.73, 22.86], [-0.0, 6.49, 24.03], [-1.5, 3.21, 24.26], [-1.48, 5.27, 24.35], [1.49, 7.71, 24.31], [0.0, 9.73, 25.39], [-2.96, 12.97, 43.71], [-4.76, 9.05, 43.69], [1.77, 3.92, 43.69], [-4.44, 9.72, 41.09], [-3.27, 12.29, 41.13], [0.3, 0.68, 41.13], [-1.97, 8.65, 38.43], [-4.7, 9.03, 38.43], [1.74, 3.94, 38.43], [-4.43, 9.73, 35.77], [-3.23, 12.27, 35.77], [0.26, 0.7, 35.77], [-1.97, 8.65, 33.11], [-4.7, 9.03, 33.11], [1.74, 3.94, 33.11], [-4.43, 9.73, 30.48], [-3.25, 12.29, 30.42], [-5.62, 7.17, 30.42], [-1.91, 8.69, 27.75], [-4.66, 9.04, 27.95], [1.7, 3.93, 27.95], [-0.99, 4.32, 43.71], [0.17, 6.88, 43.69], [0.79, 8.24, 43.69], [0.49, 7.56, 41.09], [-1.3, 3.64, 41.13], [-0.69, 5.0, 41.13], [-5.91, 6.49, 38.43], [0.22, 6.86, 38.43], [0.76, 8.26, 38.43], [0.5, 7.57, 35.77], [-1.25, 3.62, 35.77], [-0.72, 5.02, 35.77], [-5.91, 6.49, 33.11], [0.22, 6.86, 33.11], [0.76, 8.26, 33.11], [0.47, 7.52, 30.44], [-1.29, 3.64, 30.44], [-0.7, 5.01, 30.42], [-2.96, 12.97, 27.8], [0.22, 6.89, 27.64], [0.85, 8.19, 27.93], [-1.98, 8.64, 43.71], [-3.77, 4.72, 43.69], [-3.16, 6.08, 43.69], [-3.45, 5.4, 41.09], [-2.28, 7.96, 41.13], [-1.68, 9.33, 41.13], [-0.98, 4.32, 38.43], [-3.72, 4.7, 38.43], [-3.19, 6.1, 38.43], [-3.45, 5.4, 35.77], [-2.24, 7.95, 35.77], [-1.71, 9.35, 35.77], [-0.98, 4.32, 33.11], [-3.72, 4.7, 33.11], [-3.19, 6.1, 33.11], [-3.42, 5.44, 30.44], [-2.25, 7.96, 30.42], [-1.66, 9.32, 30.43], [-1.05, 4.27, 27.75], [-3.81, 4.78, 27.93], [-3.17, 6.07, 27.64]], "largest_force_eV_per_A": 0.062}, "notes_on_the_results": {"warnings": ["The slab of TiO₂ carries a field, by which its levels are put 0.16 eV lower at the interface than in its middle. The values are less sure for that.", "The slab of BaO₂ carries a field, by which its levels are put 0.14 eV higher at the interface than in its middle. The values are less sure for that.", "The joined cell has next to no gap in r²SCAN, so the offsets depend on how the states there are filled."]}, "run_times": ["structure search with the learned potential PET-MAD and D3 (171 atoms): 253 s on 16 vCPUs (Intel Xeon).", "r²SCAN+rVV10 potentials and edges of a bulk crystal in our DFT code, 2 runs (3 to 6 atoms): 4 s each on 16 vCPUs (AMD EPYC, Intel Xeon).", "HSE06 band edges of a bulk crystal in our DFT code, 2 runs (3 to 6 atoms): 6 to 8 s each on 16 vCPUs (AMD EPYC).", "r²SCAN+rVV10 relaxation of a slab in our DFT code, 3 runs (63 to 171 atoms): 45 to 979 s each on 16 vCPUs (AMD EPYC).", "r²SCAN+rVV10 single point of a slab in our DFT code, 3 runs (63 to 171 atoms): 27 to 644 s each on 16 vCPUs (AMD EPYC, Intel Xeon)."]}